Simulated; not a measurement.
{"material": "amorphous Si₇₉Y₁₆La₅ oxynitride with 10% N", "family": "silicate, aluminate and oxynitride glasses", "design": {"Al": 0, "Mg": 0, "Sr": 0, "La": 5, "Y": 16, "Sc": 0, "Ta": 0, "Ti": 0, "nitrogen": 10}, "nominal_atomic_percent": {"Si": 28.17, "Y": 5.71, "La": 1.78, "O": 57.91, "N": 6.43}, "method": "One small cell of this glass, which a learned potential quenched from the melt. r²SCAN in the DFT code relaxed the atoms without spin, in a cell whose volume the potential had set, and HSE06 was run on the result. A gap lies between a cell's highest filled and lowest empty levels at Γ, so tail and defect states count. The formation energy is from the elements' crystals and O₂ and N₂ molecules, with no correction. The quench is many orders of magnitude faster than any real melt's, and the glass has no hydrogen or pores, so a deposited film may be denser or lighter. This composition may crystallise, unmix or lose nitrogen when it is really melted.", "check_against_measurements": "None of these values has been checked against measurements.", "atoms_in_the_cell": {"La": 1, "N": 5, "O": 46, "Si": 23, "Y": 4}, "shows_crystalline_order": false, "formation_energy_ev_per_atom": -2.835, "r2scan_gap_ev": 4.172, "hse06_gap_ev": 5.137, "relaxation": {"converged": true, "steps": 8, "energy_change_ev": -0.137, "largest_force_left_ev_per_angstrom": 0.027}, "structure_from_the_learned_potential": {"cubic_cell_side_angstrom": 10.358, "positions_angstrom": {"La": [[8.229, 7.267, 5.552]], "N": [[4.993, 5.297, 2.418], [0.477, 4.43, 8.241], [0.063, 6.421, 1.13], [9.752, 0.276, 0.903], [7.331, 0.76, 2.376]], "O": [[2.144, 0.803, 1.405], [7.387, 6.688, 1.309], [4.09, 9.426, 0.355], [4.478, 6.59, 10.309], [8.724, 5.104, 10.244], [3.292, 7.008, 4.585], [4.748, 4.018, 5.039], [1.998, 0.293, 7.44], [1.261, 5.198, 4.0], [1.204, 8.851, 1.33], [8.265, 2.618, 0.471], [0.767, 2.611, 4.515], [7.658, 0.039, 10.123], [5.524, 2.731, 2.949], [3.057, 5.342, 8.389], [3.011, 3.471, 3.22], [3.931, 7.713, 7.909], [7.215, 6.125, 3.901], [5.623, 7.894, 2.528], [0.128, 9.476, 6.036], [10.155, 1.56, 6.798], [3.537, 1.656, 5.58], [5.895, 7.912, 5.975], [8.671, 5.955, 7.306], [2.976, 4.57, 0.578], [0.772, 7.713, 4.334], [9.984, 9.906, 8.576], [8.666, 1.56, 4.652], [8.346, 9.237, 4.314], [9.291, 3.827, 5.955], [6.183, 0.482, 4.48], [4.361, 1.7, 0.316], [4.741, 2.957, 7.512], [8.778, 8.068, 10.127], [4.46, 0.3, 2.583], [4.474, 9.862, 6.692], [8.274, 3.499, 8.336], [0.613, 3.434, 2.057], [2.683, 6.801, 1.865], [1.972, 7.283, 9.738], [1.48, 6.249, 6.404], [6.264, 8.678, 8.516], [2.491, 3.828, 6.413], [0.553, 10.255, 3.403], [2.523, 9.702, 5.019], [6.238, 4.176, 10.001]], "Si": [[0.818, 10.324, 1.786], [6.347, 6.417, 2.61], [7.759, 3.825, 9.82], [3.131, 0.276, 6.272], [3.942, 3.14, 6.16], [3.799, 5.775, 1.292], [5.777, 1.164, 3.013], [5.232, 8.526, 7.327], [0.372, 0.151, 7.277], [8.231, 1.088, 0.983], [9.816, 2.399, 5.433], [9.297, 4.479, 7.478], [1.789, 4.945, 7.348], [8.872, 6.605, 0.574], [7.825, 0.337, 4.03], [4.551, 3.937, 3.424], [9.166, 9.652, 9.943], [0.946, 9.294, 4.633], [3.713, 0.453, 1.052], [3.366, 6.803, 9.079], [1.43, 7.34, 0.955], [1.394, 3.67, 3.429], [1.805, 6.487, 4.803]], "Y": [[6.046, 8.589, 0.261], [0.666, 4.413, 0.226], [4.609, 8.637, 4.29], [4.371, 3.429, 9.509]]}}, "structure_relaxed_by_dft": {"cubic_cell_side_angstrom": 10.358, "positions_angstrom": {"La": [[8.195, 7.184, 5.511]], "N": [[4.942, 5.301, 2.406], [0.494, 4.417, 8.244], [0.06, 6.401, 1.158], [9.775, 0.34, 0.896], [7.371, 0.815, 2.386]], "O": [[2.171, 0.8, 1.441], [7.375, 6.682, 1.303], [4.106, 9.468, 0.35], [4.443, 6.572, 10.301], [8.733, 5.146, 10.206], [3.318, 6.977, 4.584], [4.739, 4.002, 5.029], [1.995, 0.288, 7.454], [1.283, 5.177, 3.988], [1.132, 8.876, 1.184], [8.3, 2.66, 0.447], [0.794, 2.591, 4.557], [7.676, 0.078, 10.136], [5.546, 2.757, 2.929], [3.075, 5.31, 8.372], [3.007, 3.439, 3.197], [3.901, 7.697, 7.9], [7.172, 6.025, 3.871], [5.618, 7.878, 2.529], [0.117, 9.516, 6.021], [10.167, 1.592, 6.853], [3.538, 1.643, 5.596], [5.871, 7.905, 5.975], [8.732, 5.978, 7.296], [2.891, 4.6, 0.595], [0.798, 7.701, 4.345], [9.981, 9.911, 8.584], [8.722, 1.525, 4.679], [8.316, 9.206, 4.286], [9.307, 3.845, 5.949], [6.215, 0.505, 4.473], [4.355, 1.743, 0.329], [4.73, 2.956, 7.521], [8.79, 8.103, 10.171], [4.513, 0.311, 2.579], [4.472, 9.848, 6.701], [8.266, 3.529, 8.32], [0.589, 3.371, 2.1], [2.675, 6.882, 1.861], [1.942, 7.235, 9.723], [1.491, 6.224, 6.387], [6.242, 8.639, 8.518], [2.491, 3.826, 6.391], [0.576, 10.198, 3.377], [2.523, 9.684, 5.034], [6.252, 4.2, 10.031]], "Si": [[0.831, 10.326, 1.771], [6.321, 6.394, 2.599], [7.762, 3.864, 9.807], [3.125, 0.264, 6.286], [3.944, 3.135, 6.168], [3.737, 5.793, 1.295], [5.809, 1.198, 3.024], [5.208, 8.501, 7.333], [0.37, 0.161, 7.28], [8.251, 1.141, 0.985], [9.832, 2.402, 5.47], [9.318, 4.493, 7.48], [1.795, 4.931, 7.342], [8.873, 6.615, 0.589], [7.846, 0.326, 4.037], [4.537, 3.929, 3.419], [9.172, 9.68, 9.965], [0.951, 9.276, 4.646], [3.738, 0.489, 1.07], [3.336, 6.772, 9.059], [1.409, 7.345, 0.931], [1.397, 3.636, 3.447], [1.826, 6.465, 4.799]], "Y": [[6.028, 8.603, 0.271], [0.622, 4.371, 0.257], [4.602, 8.627, 4.299], [4.377, 3.485, 9.516]]}}, "run_times": ["a learned potential's quench at 7 K/ps in LAMMPS, 4 melts to a run, 4 runs (401 atoms): 2,496 to 4,057 s each on 4 vCPUs (AMD EPYC).", "a learned potential's quench of 6 small cells in LAMMPS (79 atoms): 241 s on 4 vCPUs (AMD EPYC).", "r²SCAN relaxation, 6 runs (79 to 81 atoms): 33 to 131 s each on 16 vCPUs (Intel Xeon).", "r²SCAN single point, 6 runs (79 to 81 atoms): 10 to 20 s each on 16 vCPUs (Intel Xeon).", "HSE06 single point, 6 runs (79 to 81 atoms): 23 to 44 s each on 16 vCPUs (Intel Xeon)."]}